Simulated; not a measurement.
{"material": "F-43m InSb(110) on R-3c AlF₃(01-12)", "family": "junctions of semiconductors and insulators", "design": {"substrate": "AlF3", "film": "InSb", "fit": 1}, "method": "One abrupt interface between two stoichiometric slabs in vacuum, at 0 K, with the film strained to the substrate. Indices are on the axes of each space group's standard setting. Each crystal was relaxed beforehand in r²SCAN+rVV10 in VASP. The learned potential PET-MAD ranked its faces and endings, and with D3 chose the arrangement, and but for magnetic metals and some other magnets set the film's thinning and inner displacements and each slab's far face, which DFT holds as they are. r²SCAN+rVV10 in our DFT code (PAW, 480 eV, dipole correction) relaxed up to 6 Å on each side of the interface, and the same atoms of each slab alone, for up to three pairs of endings. The values are those of the pair with the highest work of separation less the cost of its two cuts, which is the potential's less what the bare slabs gain in DFT. Band edges are those of the unstrained bulk crystals in HSE06, plus any spin–orbit shift from r²SCAN in VASP, lined up by the atoms' potentials in each slab's middle, and followed to the interface along any field there.", "check_against_measurements": {"summary": "The valence offsets were compared with published measurements on 103 pairs, whatever face was measured, and the conduction offsets on 40, many of them derived from measured gaps. They were 0.91 and 0.93 eV off (root mean square). Half of the valence offsets were within 0.38 eV, but 19 missed by over 1 eV, and the worst by 3.9 eV. Sorted afterwards, those with a face that is said to be made neutral by a partly filled plane, or with a warning of a field, did no better than predicting no change, and those with a gap of over 6 eV were about 1.2 eV off. The work and the dipole are unchecked. About a fifth of the library was added after this comparison: most of its magnets, ordered alloys and semimetals, every crystal of over 24 atoms, and those with Pr, Nd or a noble gas.", "properties": {"valence offset": {"bar": "missed, with a mean error in a change of 0.92 eV, against a bar of 0.35 and 1.76 for predicting no change", "least_change_taken_as_resolved": "0.95 eV"}, "conduction offset": {"bar": "missed, with a mean error in a change of 0.70 eV, against a bar of 0.35 and 1.42 for predicting no change", "least_change_taken_as_resolved": "0.95 eV"}}}, "known_limit": "Our DFT code often warns that a k-mesh, which is shifted off Γ, lacks the crystal's symmetry. For 107 bulk crystals with that warning, the HSE06 gaps were within 0.1 eV of VASP's. Its effect on the slabs is untested.", "warnings": ["Nothing tests how far the two crystals would react in time, or whether this interface could be grown. Other faces, endings or oxygen contents can give very different values."], "caution": "Some of these results are doubtful; see the notes after them.", "substrate": {"formula": "AlF3", "space_group": "R-3c", "lattice_lengths_A": [4.795, 4.795, 12.48], "face": "(01-12)", "cells_in_the_ending": 1, "outer_planes_before_relaxing": "F, F₂ at 1.4 Å, Al₂ at 1.7 Å, F₂ at 2.1 Å (the cut goes through a plane of F₂, and leaves it partly filled, with F)", "on_the_relaxed_bare_face": "each element's outermost atom lies at a depth of 0.0 Å for F and 1.6 Å for Al", "hse06_gap_eV": 10.75, "r2scan_rvv10_gap_without_spin_orbit_coupling_eV": 9.22, "spin_orbit_coupling_included": false, "bare_ionisation_energy_eV": 13.58, "bare_electron_affinity_eV": 2.84}, "film": {"formula": "InSb", "space_group": "F-43m", "lattice_lengths_A": [6.528, 6.528, 6.528], "face": "(110)", "cells_in_the_ending": 1, "outer_planes_before_relaxing": "InSb, InSb at 2.3 Å", "on_the_relaxed_bare_face": "each element's outermost atom lies at a depth of 0.0 Å for Sb and 0.8 Å for In", "note": "The lattice lengths are the unstrained crystal's, and the bare levels the strained film's.", "hse06_gap_eV": 0.09, "r2scan_rvv10_gap_without_spin_orbit_coupling_eV": 0.09, "spin_orbit_coupling_included": true, "bare_ionisation_energy_eV": 4.68, "bare_electron_affinity_eV": 4.59}, "fit": "3 cells of InSb(110) on 4 of AlF₃(01-12), with [1-10] along [2-1-10], in 95.8 Å² and 252 atoms; the film is strained by +3.9% and +2.1% in the plane and −1.9% along its normal", "values": {"valence_offset_eV": 7.7, "conduction_offset_eV": -2.96, "work_of_separation_J_per_m2": 0.41, "shortest_distance_across_A": 2.25, "interface_dipole_eV": -1.21, "alignment": "straddling (type I), with the lower conduction edge in InSb and the higher valence edge in InSb"}, "standard_errors": {}, "definitions": {"valence_offset_eV": "The film's valence edge less the substrate's.", "conduction_offset_eV": "The film's conduction edge less the substrate's.", "work_of_separation_J_per_m2": "The energy to part the interface into two relaxed slabs, with the film still strained.", "shortest_distance_across_A": "The shortest distance between an atom of the substrate and one of the film.", "interface_dipole_eV": "How far joining raises the film's levels against the substrate's, from where a common vacuum level puts them."}, "search": ["the learned potential PET-MAD, with D3's dispersion, relaxed 32 placings, and has a work of separation of 0.43 J/m² for this one", "AlF₃ ends, before relaxing and in one cell of its face, in F, F₂ at 1.4 Å, Al₂ at 1.7 Å, F₂ at 2.1 Å (the cut goes through a plane of F₂, and leaves it partly filled, with F)", "InSb ends, before relaxing and in one cell of its face, in InSb, InSb at 2.3 Å"], "other_endings": [], "bonding": "shortest distance across 2.25 Å (In–F, the film's atom first); contacts within 1.17 times their covalent radii and 0.7 Å of both atoms' shortest: In–F 2.1 per nm² at 2.25–2.27 Å, Sb–Al 1.0 per nm² at 2.98 Å", "structure": {"cell_A": [[4.795, 0.0, 0.0], [0.0, 19.988, 0.0], [0.0, 0.0, 57.6]], "symbols": "F F F Al Al F F F F F F Al Al F F F F F F Al Al F F F F F F Al Al F F F F F F Al Al F F F F F F Al Al F F F F F F Al Al F F F F F F Al Al F F F F F F Al Al F F F F F F Al Al F F F F F F Al Al F F F F F F Al Al F F F F F F Al Al F F F F F F Al Al F F F F F F Al Al F F F F F F Al Al F F F F F F Al Al F F F F F F Al Al F F F F F F Al Al F F F F F F Al Al F F F F F F Al Al F F F F F F Al Al F F F F F F Al Al F F F F F F Al Al F F F In Sb In Sb In Sb In Sb In Sb In Sb In Sb In Sb In Sb In Sb In Sb In Sb In Sb In Sb In Sb In Sb In Sb In Sb In Sb In Sb In Sb In Sb In Sb In Sb In Sb In Sb In Sb In Sb In Sb In Sb", "substrate_atoms": 192, "positions_from_the_learned_potential_A": [[4.31, 1.12, 7.28], [1.52, 2.05, 8.66], [1.11, 4.5, 8.6], [0.03, 0.99, 8.86], [2.39, 3.46, 9.21], [3.43, 4.88, 9.32], [3.85, 2.48, 9.37], [1.85, 3.39, 10.85], [0.47, 0.88, 10.71], [3.83, 4.3, 12.15], [3.35, 1.81, 12.15], [2.4, 3.29, 12.55], [0.01, 0.79, 12.47], [0.96, 2.27, 12.87], [1.44, 4.77, 12.87], [4.31, 0.69, 14.25], [2.88, 3.19, 14.25], [1.44, 1.61, 15.63], [0.96, 4.11, 15.63], [4.8, 0.59, 15.98], [2.4, 3.09, 15.98], [3.35, 4.57, 16.33], [3.84, 2.07, 16.33], [1.91, 2.99, 17.71], [0.48, 0.49, 17.71], [3.84, 3.91, 19.09], [3.35, 1.41, 19.09], [2.4, 2.89, 19.44], [4.8, 0.4, 19.44], [0.96, 1.88, 19.78], [1.44, 4.38, 19.78], [4.31, 0.3, 21.16], [2.88, 2.8, 21.16], [1.46, 1.21, 22.6], [0.96, 3.69, 22.62], [0.0, 0.19, 22.89], [2.42, 2.68, 22.93], [3.35, 4.19, 23.27], [3.86, 1.68, 23.26], [2.02, 2.6, 24.74], [0.46, 0.1, 24.65], [3.82, 3.58, 26.3], [3.37, 0.98, 26.23], [2.38, 2.49, 26.53], [0.03, 19.93, 26.37], [0.92, 1.45, 26.75], [1.41, 4.02, 26.79], [2.68, 2.38, 28.26], [4.31, 6.12, 7.28], [1.52, 7.04, 8.66], [1.11, 9.5, 8.6], [0.03, 5.98, 8.86], [2.39, 8.46, 9.21], [3.43, 9.88, 9.32], [3.85, 7.48, 9.37], [1.85, 8.39, 10.85], [0.47, 5.88, 10.71], [3.83, 9.3, 12.15], [3.35, 6.81, 12.15], [2.4, 8.29, 12.55], [0.01, 5.79, 12.47], [0.96, 7.27, 12.87], [1.44, 9.77, 12.87], [4.31, 5.69, 14.25], [2.88, 8.19, 14.25], [1.44, 6.61, 15.63], [0.96, 9.11, 15.63], [4.8, 5.59, 15.98], [2.4, 8.09, 15.98], [3.35, 9.57, 16.33], [3.84, 7.07, 16.33], [1.91, 7.99, 17.71], [0.48, 5.49, 17.71], [3.84, 8.91, 19.09], [3.35, 6.41, 19.09], [2.4, 7.89, 19.44], [4.8, 5.39, 19.44], [0.96, 6.87, 19.78], [1.44, 9.37, 19.78], [4.31, 5.29, 21.16], [2.88, 7.79, 21.16], [1.45, 6.2, 22.61], [0.97, 8.69, 22.53], [4.79, 5.19, 22.89], [2.41, 7.69, 22.89], [3.38, 9.18, 23.26], [3.85, 6.68, 23.27], [1.95, 7.63, 24.67], [0.42, 5.1, 24.68], [3.82, 8.6, 26.01], [3.35, 6.07, 26.22], [2.37, 7.59, 26.43], [0.02, 5.05, 26.41], [0.94, 6.55, 26.71], [1.3, 9.07, 26.72], [2.78, 7.79, 28.1], [4.31, 11.12, 7.28], [1.52, 12.04, 8.66], [1.11, 14.5, 8.6], [0.03, 10.98, 8.86], [2.39, 13.46, 9.21], [3.43, 14.87, 9.32], [3.85, 12.48, 9.37], [1.85, 13.38, 10.85], [0.47, 10.88, 10.71], [3.83, 14.3, 12.15], [3.35, 11.8, 12.15], [2.4, 13.28, 12.55], [0.01, 10.79, 12.47], [0.96, 12.27, 12.87], [1.44, 14.76, 12.87], [4.31, 10.69, 14.25], [2.88, 13.18, 14.25], [1.44, 11.6, 15.63], [0.96, 14.1, 15.63], [4.8, 10.59, 15.98], [2.4, 13.09, 15.98], [3.35, 14.57, 16.33], [3.84, 12.07, 16.33], [1.91, 12.99, 17.71], [0.48, 10.49, 17.71], [3.84, 13.9, 19.09], [3.35, 11.41, 19.09], [2.4, 12.89, 19.44], [4.8, 10.39, 19.44], [0.96, 11.87, 19.78], [1.44, 14.37, 19.78], [4.31, 10.29, 21.16], [2.88, 12.79, 21.16], [1.47, 11.21, 22.52], [0.97, 13.68, 22.53], [0.02, 10.19, 22.82], [2.42, 12.69, 22.89], [3.38, 14.17, 23.27], [3.86, 11.67, 23.27], [1.94, 12.62, 24.66], [0.6, 10.1, 24.51], [3.83, 13.53, 26.12], [3.3, 10.96, 25.96], [2.35, 12.48, 26.43], [4.79, 10.05, 26.1], [0.82, 11.49, 26.65], [1.37, 13.99, 26.76], [2.76, 12.24, 28.05], [4.31, 16.11, 7.28], [1.52, 17.04, 8.66], [1.11, 19.49, 8.6], [0.03, 15.98, 8.86], [2.39, 18.45, 9.21], [3.43, 19.87, 9.32], [3.85, 17.47, 9.37], [1.85, 18.38, 10.85], [0.47, 15.87, 10.71], [3.83, 19.29, 12.15], [3.35, 16.8, 12.15], [2.4, 18.28, 12.55], [0.01, 15.78, 12.47], [0.96, 17.26, 12.87], [1.44, 19.76, 12.87], [4.31, 15.68, 14.25], [2.88, 18.18, 14.25], [1.44, 16.6, 15.63], [0.96, 19.1, 15.63], [4.8, 15.58, 15.98], [2.4, 18.08, 15.98], [3.35, 19.56, 16.33], [3.84, 17.07, 16.33], [1.91, 17.98, 17.71], [0.48, 15.49, 17.71], [3.84, 18.9, 19.09], [3.35, 16.4, 19.09], [2.4, 17.88, 19.44], [4.8, 15.39, 19.44], [0.96, 16.87, 19.78], [1.44, 19.37, 19.78], [4.31, 15.29, 21.16], [2.88, 17.79, 21.16], [1.48, 16.19, 22.52], [0.96, 18.68, 22.59], [0.02, 15.19, 22.83], [2.42, 17.68, 22.91], [3.35, 19.16, 23.27], [3.88, 16.66, 23.26], [1.97, 17.52, 24.68], [0.59, 15.05, 24.54], [3.87, 18.46, 26.09], [3.34, 15.9, 26.0], [2.41, 17.42, 26.48], [0.03, 14.99, 26.16], [0.87, 16.4, 26.74], [1.48, 18.95, 26.69], [2.83, 17.19, 28.11], [0.03, 3.87, 49.53], [2.43, 2.55, 50.32], [2.44, 7.7, 47.9], [0.04, 6.1, 47.83], [0.04, 4.33, 45.58], [2.44, 2.72, 45.58], [2.44, 7.66, 43.32], [0.04, 6.05, 43.32], [0.04, 4.33, 41.05], [2.44, 2.72, 41.05], [2.44, 7.66, 38.79], [0.04, 6.05, 38.79], [0.04, 4.33, 36.52], [2.44, 2.72, 36.52], [2.44, 7.66, 34.26], [0.04, 6.05, 34.26], [0.04, 4.29, 32.03], [2.43, 2.78, 32.13], [2.4, 7.04, 30.19], [4.78, 5.63, 29.6], [0.03, 17.19, 49.53], [2.43, 15.87, 50.32], [2.44, 1.04, 47.9], [0.04, 19.43, 47.83], [0.04, 17.66, 45.58], [2.44, 16.05, 45.58], [2.44, 1.0, 43.32], [0.04, 19.38, 43.32], [0.04, 17.66, 41.05], [2.44, 16.05, 41.05], [2.44, 1.0, 38.79], [0.04, 19.38, 38.79], [0.04, 17.66, 36.52], [2.44, 16.05, 36.52], [2.44, 1.0, 34.26], [0.04, 19.38, 34.26], [0.03, 17.87, 31.8], [2.44, 16.3, 32.11], [2.37, 0.97, 30.0], [4.75, 19.57, 29.46], [0.03, 10.53, 49.53], [2.43, 9.21, 50.32], [2.44, 14.37, 47.9], [0.04, 12.77, 47.83], [0.04, 11.0, 45.58], [2.44, 9.38, 45.58], [2.44, 14.33, 43.32], [0.04, 12.72, 43.32], [0.04, 11.0, 41.05], [2.44, 9.38, 41.05], [2.44, 14.33, 38.79], [0.04, 12.72, 38.79], [0.04, 11.0, 36.52], [2.44, 9.38, 36.52], [2.44, 14.33, 34.26], [0.04, 12.72, 34.26], [0.08, 10.95, 31.96], [2.46, 9.3, 31.95], [2.61, 14.02, 30.53], [0.21, 12.76, 29.8]], "relaxed_positions_A": [[4.31, 1.12, 7.28], [1.52, 2.05, 8.66], [1.11, 4.5, 8.6], [0.03, 0.99, 8.86], [2.39, 3.46, 9.21], [3.43, 4.88, 9.32], [3.85, 2.48, 9.37], [1.85, 3.39, 10.85], [0.47, 0.88, 10.71], [3.83, 4.3, 12.15], [3.35, 1.81, 12.15], [2.4, 3.29, 12.55], [0.01, 0.79, 12.47], [0.96, 2.27, 12.87], [1.44, 4.77, 12.87], [4.31, 0.69, 14.25], [2.88, 3.19, 14.25], [1.44, 1.61, 15.63], [0.96, 4.11, 15.63], [4.8, 0.59, 15.98], [2.4, 3.09, 15.98], [3.35, 4.57, 16.33], [3.84, 2.07, 16.33], [1.91, 2.99, 17.71], [0.48, 0.49, 17.71], [3.84, 3.91, 19.09], [3.35, 1.41, 19.09], [2.4, 2.89, 19.44], [4.8, 0.4, 19.44], [0.96, 1.88, 19.78], [1.44, 4.38, 19.78], [4.31, 0.3, 21.16], [2.88, 2.8, 21.16], [1.45, 1.21, 22.6], [0.96, 3.71, 22.62], [0.0, 0.19, 22.92], [2.41, 2.69, 22.94], [3.34, 4.19, 23.25], [3.86, 1.69, 23.24], [2.02, 2.6, 24.72], [0.44, 0.11, 24.66], [3.81, 3.6, 26.25], [3.36, 0.99, 26.21], [2.39, 2.5, 26.53], [0.02, 19.93, 26.43], [0.93, 1.47, 26.73], [1.42, 4.03, 26.75], [2.68, 2.43, 28.24], [4.31, 6.12, 7.28], [1.52, 7.04, 8.66], [1.11, 9.5, 8.6], [0.03, 5.98, 8.86], [2.39, 8.46, 9.21], [3.43, 9.88, 9.32], [3.85, 7.48, 9.37], [1.85, 8.39, 10.85], [0.47, 5.88, 10.71], [3.83, 9.3, 12.15], [3.35, 6.81, 12.15], [2.4, 8.29, 12.55], [0.01, 5.79, 12.47], [0.96, 7.27, 12.87], [1.44, 9.77, 12.87], [4.31, 5.69, 14.25], [2.88, 8.19, 14.25], [1.44, 6.61, 15.63], [0.96, 9.11, 15.63], [4.8, 5.59, 15.98], [2.4, 8.09, 15.98], [3.35, 9.57, 16.33], [3.84, 7.07, 16.33], [1.91, 7.99, 17.71], [0.48, 5.49, 17.71], [3.84, 8.91, 19.09], [3.35, 6.41, 19.09], [2.4, 7.89, 19.44], [4.8, 5.39, 19.44], [0.96, 6.87, 19.78], [1.44, 9.37, 19.78], [4.31, 5.29, 21.16], [2.88, 7.79, 21.16], [1.44, 6.21, 22.58], [0.97, 8.7, 22.5], [4.79, 5.19, 22.92], [2.4, 7.69, 22.9], [3.37, 9.19, 23.23], [3.85, 6.69, 23.25], [1.94, 7.64, 24.65], [0.41, 5.11, 24.69], [3.82, 8.61, 25.98], [3.36, 6.09, 26.18], [2.37, 7.6, 26.42], [0.01, 5.06, 26.46], [0.95, 6.57, 26.67], [1.29, 9.08, 26.7], [2.8, 7.83, 28.08], [4.31, 11.12, 7.28], [1.52, 12.04, 8.66], [1.11, 14.5, 8.6], [0.03, 10.98, 8.86], [2.39, 13.46, 9.21], [3.43, 14.87, 9.32], [3.85, 12.48, 9.37], [1.85, 13.38, 10.85], [0.47, 10.88, 10.71], [3.83, 14.3, 12.15], [3.35, 11.8, 12.15], [2.4, 13.28, 12.55], [0.01, 10.79, 12.47], [0.96, 12.27, 12.87], [1.44, 14.76, 12.87], [4.31, 10.69, 14.25], [2.88, 13.18, 14.25], [1.44, 11.6, 15.63], [0.96, 14.1, 15.63], [4.8, 10.59, 15.98], [2.4, 13.09, 15.98], [3.35, 14.57, 16.33], [3.84, 12.07, 16.33], [1.91, 12.99, 17.71], [0.48, 10.49, 17.71], [3.84, 13.9, 19.09], [3.35, 11.41, 19.09], [2.4, 12.89, 19.44], [4.8, 10.39, 19.44], [0.96, 11.87, 19.78], [1.44, 14.37, 19.78], [4.31, 10.29, 21.16], [2.88, 12.79, 21.16], [1.47, 11.22, 22.5], [0.97, 13.69, 22.51], [0.02, 10.2, 22.83], [2.42, 12.7, 22.9], [3.38, 14.18, 23.25], [3.86, 11.68, 23.24], [1.94, 12.63, 24.64], [0.59, 10.1, 24.5], [3.84, 13.53, 26.12], [3.3, 10.98, 25.9], [2.36, 12.48, 26.42], [4.78, 10.07, 26.11], [0.81, 11.52, 26.58], [1.38, 13.99, 26.74], [2.76, 12.17, 28.02], [4.31, 16.11, 7.28], [1.52, 17.04, 8.66], [1.11, 19.49, 8.6], [0.03, 15.98, 8.86], [2.39, 18.45, 9.21], [3.43, 19.87, 9.32], [3.85, 17.47, 9.37], [1.85, 18.38, 10.85], [0.47, 15.87, 10.71], [3.83, 19.29, 12.15], [3.35, 16.8, 12.15], [2.4, 18.28, 12.55], [0.01, 15.78, 12.47], [0.96, 17.26, 12.87], [1.44, 19.76, 12.87], [4.31, 15.68, 14.25], [2.88, 18.18, 14.25], [1.44, 16.6, 15.63], [0.96, 19.1, 15.63], [4.8, 15.58, 15.98], [2.4, 18.08, 15.98], [3.35, 19.56, 16.33], [3.84, 17.07, 16.33], [1.91, 17.98, 17.71], [0.48, 15.49, 17.71], [3.84, 18.9, 19.09], [3.35, 16.4, 19.09], [2.4, 17.88, 19.44], [4.8, 15.39, 19.44], [0.96, 16.87, 19.78], [1.44, 19.37, 19.78], [4.31, 15.29, 21.16], [2.88, 17.79, 21.16], [1.48, 16.2, 22.52], [0.95, 18.69, 22.59], [0.03, 15.19, 22.84], [2.41, 17.68, 22.93], [3.35, 19.17, 23.25], [3.87, 16.66, 23.23], [1.98, 17.5, 24.67], [0.56, 15.05, 24.54], [3.87, 18.46, 26.05], [3.36, 15.92, 26.02], [2.43, 17.44, 26.5], [0.04, 14.99, 26.19], [0.89, 16.41, 26.73], [1.49, 18.96, 26.64], [2.83, 17.24, 28.12], [0.02, 3.89, 49.48], [2.42, 2.57, 50.28], [2.44, 7.72, 47.85], [0.04, 6.12, 47.78], [0.03, 4.35, 45.54], [2.43, 2.74, 45.54], [2.43, 7.69, 43.27], [0.03, 6.07, 43.27], [0.03, 4.35, 41.01], [2.43, 2.74, 41.01], [2.43, 7.69, 38.74], [0.03, 6.07, 38.74], [0.03, 4.35, 36.48], [2.43, 2.74, 36.48], [2.43, 7.69, 34.21], [0.03, 6.07, 34.21], [0.01, 4.3, 32.01], [2.4, 2.8, 32.07], [2.36, 7.05, 30.14], [4.74, 5.6, 29.53], [0.02, 17.21, 49.48], [2.42, 15.89, 50.28], [2.44, 1.06, 47.85], [0.04, 19.45, 47.78], [0.03, 17.68, 45.54], [2.43, 16.07, 45.54], [2.43, 1.02, 43.27], [0.03, 19.4, 43.27], [0.03, 17.68, 41.01], [2.43, 16.07, 41.01], [2.43, 1.02, 38.74], [0.03, 19.4, 38.74], [0.03, 17.68, 36.48], [2.43, 16.07, 36.48], [2.43, 1.02, 34.21], [0.03, 19.4, 34.21], [0.01, 17.87, 31.75], [2.43, 16.3, 32.02], [2.33, 0.99, 29.97], [4.72, 19.59, 29.39], [0.02, 10.55, 49.48], [2.42, 9.23, 50.28], [2.44, 14.39, 47.85], [0.04, 12.79, 47.78], [0.03, 11.02, 45.54], [2.43, 9.41, 45.54], [2.43, 14.35, 43.27], [0.03, 12.74, 43.27], [0.03, 11.02, 41.01], [2.43, 9.41, 41.01], [2.43, 14.35, 38.74], [0.03, 12.74, 38.74], [0.03, 11.02, 36.48], [2.43, 9.41, 36.48], [2.43, 14.35, 34.21], [0.03, 12.74, 34.21], [0.05, 10.96, 31.93], [2.44, 9.31, 31.89], [2.61, 13.98, 30.52], [0.21, 12.74, 29.75]], "largest_force_eV_per_A": 0.165}, "notes_on_the_results": {"warnings": ["AlF₃'s bare levels, and so the dipole, are those of its partly filled plane, and may be far from a real surface's. So may the line-up, where the crystals hardly bond.", "r²SCAN inverts InSb's bands, at least with spin–orbit coupling, so its shifts are those of its p and s levels at Γ, which were told apart once beforehand. Its edges are less sure for that."]}, "run_times": ["structure search with the learned potential PET-MAD and D3 (252 atoms): 1,182 s on 16 vCPUs (AMD EPYC).", "r²SCAN+rVV10 potentials and edges of a bulk crystal in our DFT code, 2 runs (2 to 8 atoms): 5 to 9 s each on 16 vCPUs (AMD EPYC).", "HSE06 band edges of a bulk crystal in our DFT code, 2 runs (2 to 8 atoms): 6 to 10 s each on 16 vCPUs (AMD EPYC, Intel Xeon).", "r²SCAN+rVV10 relaxation of a slab in our DFT code, 3 runs (60 to 252 atoms): 119 to 2,740 s each on 16 vCPUs (AMD EPYC, Intel Xeon).", "r²SCAN+rVV10 single point of a slab in our DFT code (252 atoms): 309 s on 60 vCPUs (Intel Xeon).", "r²SCAN+rVV10 single point of a slab in our DFT code, 2 runs (60 to 192 atoms): 72 to 186 s each on 16 vCPUs (AMD EPYC)."]}